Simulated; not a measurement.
{"material": "P4mm BaTiO₃(110) on P4₂/mnm ZnF₂(100)", "family": "junctions of semiconductors and insulators", "design": {"substrate": "ZnF2", "film": "BaTiO3", "fit": 1}, "method": "One abrupt interface between two stoichiometric slabs in vacuum, at 0 K, with the film strained to the substrate. Indices are on the axes of each space group's standard setting. Each crystal was relaxed beforehand in r²SCAN+rVV10 in VASP. The learned potential PET-MAD ranked its faces and endings, and with D3 chose the arrangement, and but for magnetic metals and some other magnets set the film's thinning and inner displacements and each slab's far face, which DFT holds as they are. r²SCAN+rVV10 in our DFT code (PAW, 480 eV, dipole correction) relaxed up to 6 Å on each side of the interface, and the same atoms of each slab alone, for up to three pairs of endings. The values are those of the pair with the highest work of separation less the cost of its two cuts, which is the potential's less what the bare slabs gain in DFT. Band edges are those of the unstrained bulk crystals in HSE06, plus any spin–orbit shift from r²SCAN in VASP, lined up by the atoms' potentials in each slab's middle, and followed to the interface along any field there.", "check_against_measurements": {"summary": "The valence offsets were compared with published measurements on 103 pairs, whatever face was measured, and the conduction offsets on 40, many of them derived from measured gaps. They were 0.91 and 0.93 eV off (root mean square). Half of the valence offsets were within 0.38 eV, but 19 missed by over 1 eV, and the worst by 3.9 eV. Sorted afterwards, those with a face that is said to be made neutral by a partly filled plane, or with a warning of a field, did no better than predicting no change, and those with a gap of over 6 eV were about 1.2 eV off. The work and the dipole are unchecked. About a fifth of the library was added after this comparison: most of its magnets, ordered alloys and semimetals, every crystal of over 24 atoms, and those with Pr, Nd or a noble gas.", "properties": {"valence offset": {"bar": "missed, with a mean error in a change of 0.92 eV, against a bar of 0.35 and 1.76 for predicting no change", "least_change_taken_as_resolved": "0.95 eV"}, "conduction offset": {"bar": "missed, with a mean error in a change of 0.70 eV, against a bar of 0.35 and 1.42 for predicting no change", "least_change_taken_as_resolved": "0.95 eV"}}}, "warnings": ["Nothing tests how far the two crystals would react in time, or whether this interface could be grown. Other faces, endings or oxygen contents can give very different values."], "caution": "Some of these results are doubtful; see the notes after them.", "substrate": {"formula": "ZnF2", "space_group": "P4_2/mnm", "lattice_lengths_A": [4.683, 4.683, 3.132], "face": "(100)", "cells_in_the_ending": 1, "outer_planes_before_relaxing": "F, Zn at 0.9 Å, F at 1.8 Å, F at 2.3 Å", "on_the_relaxed_bare_face": "each element's outermost atom lies at a depth of 0.0 Å for F and 1.0 Å for Zn", "hse06_gap_eV": 6.15, "r2scan_rvv10_gap_without_spin_orbit_coupling_eV": 4.2, "spin_orbit_coupling_included": true, "bare_ionisation_energy_eV": 10.46, "bare_electron_affinity_eV": 4.3}, "film": {"formula": "BaTiO3", "space_group": "P4mm", "lattice_lengths_A": [3.976, 3.976, 4.038], "face": "(110)", "cells_in_the_ending": 1, "outer_planes_before_relaxing": "O, BaTiO at 1.4 Å, O₂ at 2.8 Å (the cut goes through a plane of O₂, and leaves it partly filled, with O)", "on_the_relaxed_bare_face": "each element's outermost atom lies at a depth of 0.0 Å for O, 1.1 Å for Ba and 1.2 Å for Ti", "note": "The lattice lengths are the unstrained crystal's, and the bare levels the strained film's.", "hse06_gap_eV": 3.28, "r2scan_rvv10_gap_without_spin_orbit_coupling_eV": 2.21, "spin_orbit_coupling_included": true, "bare_ionisation_energy_eV": 6.98, "bare_electron_affinity_eV": 3.7}, "fit": "2 cells of BaTiO₃(110) on 3 of ZnF₂(100), with [1-10] along [01-1], in 44.0 Å² and 142 atoms; the film is strained by +1.6% and −4.6% in the plane and +2.0% along its normal", "values": {"valence_offset_eV": 2.16, "conduction_offset_eV": -0.71, "work_of_separation_J_per_m2": 1.6, "shortest_distance_across_A": 1.9, "interface_dipole_eV": -1.32, "alignment": "straddling (type I), with the lower conduction edge in BaTiO₃ and the higher valence edge in BaTiO₃"}, "standard_errors": {}, "definitions": {"valence_offset_eV": "The film's valence edge less the substrate's.", "conduction_offset_eV": "The film's conduction edge less the substrate's.", "work_of_separation_J_per_m2": "The energy to part the interface into two relaxed slabs, with the film still strained.", "shortest_distance_across_A": "The shortest distance between an atom of the substrate and one of the film.", "interface_dipole_eV": "How far joining raises the film's levels against the substrate's, from where a common vacuum level puts them."}, "search": ["the learned potential PET-MAD, with D3's dispersion, relaxed 32 placings, and has a work of separation of 1.67 J/m² for this one", "ZnF₂ ends, before relaxing and in one cell of its face, in F, Zn at 0.9 Å, F at 1.8 Å, F at 2.3 Å", "BaTiO₃ ends, before relaxing and in one cell of its face, in O, BaTiO at 1.4 Å, O₂ at 2.8 Å (the cut goes through a plane of O₂, and leaves it partly filled, with O)"], "other_endings": [], "bonding": "shortest distance across 1.90 Å (O–Zn, the film's atom first); contacts within 1.17 times their covalent radii and 0.7 Å of both atoms' shortest: O–Zn 6.8 per nm² at 1.90–2.13 Å, Ti–F 4.5 per nm² at 2.09–2.11 Å, Ba–F 11.4 per nm² at 2.49–2.79 Å", "structure": {"cell_A": [[3.132, 4.683, 0.0], [-6.264, 4.683, 0.0], [0.0, 0.0, 51.84]], "symbols": "F Zn F F Zn F F Zn F F Zn F F Zn F F Zn F F Zn F F Zn F F Zn F F Zn F F Zn F F Zn F F Zn F F Zn F F Zn F F Zn F F Zn F F Zn F F Zn F F Zn F F Zn F F Zn F F Zn F F Zn F O Ba Ti O O O Ba Ti O O O Ba Ti O O O Ba Ti O O O Ba Ti O O O Ba Ti O O O Ba Ti O O O Ba Ti O O O Ba Ti O O O Ba Ti O O O Ba Ti O O O Ba Ti O O O Ba Ti O O O Ba Ti O O", "substrate_atoms": 72, "positions_from_the_learned_potential_A": [[-3.14, 6.41, 6.57], [-1.57, 6.99, 7.54], [-3.13, 8.05, 8.42], [-1.56, 5.66, 9.03], [-3.13, 4.69, 9.91], [-4.7, 3.75, 10.82], [-3.13, 6.09, 11.35], [-1.57, 7.02, 12.26], [-3.13, 7.95, 13.18], [-1.57, 5.61, 13.68], [-3.13, 4.68, 14.6], [-4.7, 3.76, 15.52], [-3.13, 6.1, 16.02], [-1.57, 7.02, 16.94], [-3.13, 7.95, 17.87], [-1.57, 5.61, 18.36], [-3.13, 4.68, 19.28], [-4.68, 3.75, 20.23], [-3.12, 6.03, 20.79], [-1.53, 7.01, 21.63], [-3.07, 7.9, 22.45], [-1.52, 5.71, 23.27], [-3.16, 4.83, 24.04], [-2.23, 8.49, 25.42], [-0.0, 1.72, 6.57], [-4.7, 6.99, 7.54], [-0.0, 3.37, 8.42], [-4.7, 5.66, 9.03], [0.0, 0.01, 9.91], [1.57, 3.75, 10.82], [-0.0, 1.41, 11.35], [-4.7, 7.02, 12.26], [0.0, 3.26, 13.18], [-4.7, 5.61, 13.68], [0.0, 0.0, 14.6], [1.57, 3.76, 15.52], [0.0, 1.42, 16.02], [-4.7, 7.02, 16.94], [0.0, 3.26, 17.87], [-4.7, 5.61, 18.36], [0.0, 0.0, 19.28], [1.56, 3.77, 20.21], [-0.02, 1.4, 20.73], [1.55, 2.33, 21.59], [-0.03, 3.34, 22.45], [-4.79, 5.58, 23.04], [3.1, 4.65, 23.81], [1.63, 3.56, 24.43], [-0.0, 6.41, 6.57], [-1.57, 2.31, 7.54], [-3.13, 3.37, 8.42], [1.57, 5.66, 9.03], [0.0, 4.69, 9.91], [-1.56, 3.75, 10.82], [-0.0, 6.09, 11.35], [-1.57, 2.34, 12.26], [-3.13, 3.26, 13.18], [1.57, 5.61, 13.68], [0.0, 4.68, 14.6], [-1.57, 3.76, 15.52], [-0.0, 6.1, 16.02], [-1.57, 2.34, 16.94], [-3.13, 3.26, 17.87], [1.57, 5.61, 18.36], [0.0, 4.68, 19.28], [-1.58, 3.78, 20.23], [0.0, 6.1, 20.79], [-1.58, 2.39, 21.64], [-3.13, 3.35, 22.78], [1.56, 5.7, 23.08], [0.03, 4.62, 23.99], [0.8, 6.05, 25.61], [-0.68, 3.74, 45.27], [-1.47, 6.06, 44.2], [-1.39, 2.77, 44.02], [-0.03, 1.25, 44.13], [0.8, 5.96, 42.69], [-0.74, 3.68, 42.61], [-3.06, 3.75, 41.19], [0.11, 5.02, 41.25], [1.61, 3.69, 41.24], [-0.75, 3.69, 39.76], [0.82, 6.03, 39.83], [-1.46, 6.09, 38.36], [-1.4, 2.63, 38.36], [0.02, 1.36, 38.36], [0.82, 6.03, 36.89], [-0.75, 3.69, 36.97], [-3.03, 3.75, 35.49], [0.16, 4.97, 35.49], [1.58, 3.7, 35.5], [-0.75, 3.69, 34.03], [0.82, 6.03, 34.1], [-1.46, 6.09, 32.63], [-1.4, 2.63, 32.63], [0.02, 1.36, 32.63], [0.83, 6.02, 31.19], [-0.75, 3.68, 31.25], [-3.03, 3.76, 29.76], [0.11, 5.03, 29.75], [1.62, 3.67, 29.81], [-0.71, 3.71, 28.29], [0.87, 5.99, 28.4], [-1.47, 6.16, 26.89], [-1.48, 2.77, 26.83], [0.1, 1.39, 26.86], [-0.95, 3.83, 25.48], [-3.81, 6.08, 45.27], [1.67, 3.71, 44.2], [-4.53, 5.11, 44.02], [-3.17, 3.6, 44.13], [-2.33, 8.3, 42.69], [-3.87, 6.02, 42.61], [0.07, 1.41, 41.19], [-3.02, 7.36, 41.25], [-1.52, 6.03, 41.24], [-3.88, 6.03, 39.76], [-2.31, 8.37, 39.83], [1.67, 3.75, 38.36], [-4.53, 4.97, 38.36], [-3.12, 3.7, 38.36], [-2.31, 8.37, 36.89], [-3.88, 6.03, 36.97], [0.1, 1.41, 35.49], [-2.97, 7.31, 35.49], [-1.55, 6.05, 35.5], [-3.88, 6.03, 34.03], [-2.31, 8.37, 34.1], [1.67, 3.75, 32.63], [-4.53, 4.97, 32.63], [-3.12, 3.7, 32.63], [-2.3, 8.37, 31.18], [-3.87, 6.02, 31.25], [0.08, 1.44, 29.76], [-3.02, 7.37, 29.77], [-1.51, 6.04, 29.77], [-3.85, 6.06, 28.32], [-2.33, 8.4, 28.37], [1.65, 3.77, 26.92], [-4.58, 5.07, 26.95], [-3.12, 3.61, 27.06], [-3.64, 5.78, 25.57]], "relaxed_positions_A": [[-3.14, 6.41, 6.57], [-1.57, 6.99, 7.54], [-3.13, 8.05, 8.42], [-1.56, 5.66, 9.03], [-3.13, 4.69, 9.91], [-4.7, 3.75, 10.82], [-3.13, 6.09, 11.35], [-1.57, 7.02, 12.26], [-3.13, 7.95, 13.18], [-1.57, 5.61, 13.68], [-3.13, 4.68, 14.6], [-4.7, 3.76, 15.52], [-3.13, 6.1, 16.02], [-1.57, 7.02, 16.94], [-3.13, 7.95, 17.87], [-1.57, 5.61, 18.36], [-3.13, 4.68, 19.28], [-4.68, 3.73, 20.18], [-3.11, 6.06, 20.72], [-1.54, 7.02, 21.62], [-3.09, 7.95, 22.39], [-1.53, 5.74, 23.2], [-2.96, 4.63, 24.2], [-2.34, 8.49, 25.4], [-0.0, 1.72, 6.57], [-4.7, 6.99, 7.54], [-0.0, 3.37, 8.42], [-4.7, 5.66, 9.03], [0.0, 0.01, 9.91], [1.57, 3.75, 10.82], [-0.0, 1.41, 11.35], [-4.7, 7.02, 12.26], [0.0, 3.26, 13.18], [-4.7, 5.61, 13.68], [0.0, 0.0, 14.6], [1.57, 3.76, 15.52], [0.0, 1.42, 16.02], [-4.7, 7.02, 16.94], [0.0, 3.26, 17.87], [-4.7, 5.61, 18.36], [0.0, 0.0, 19.28], [1.56, 3.73, 20.17], [-0.01, 1.4, 20.7], [1.56, 2.31, 21.63], [-0.03, 3.39, 22.37], [-4.72, 5.54, 23.01], [3.13, 4.67, 23.77], [1.58, 3.6, 24.37], [-0.0, 6.41, 6.57], [-1.57, 2.31, 7.54], [-3.13, 3.37, 8.42], [1.57, 5.66, 9.03], [0.0, 4.69, 9.91], [-1.56, 3.75, 10.82], [-0.0, 6.09, 11.35], [-1.57, 2.34, 12.26], [-3.13, 3.26, 13.18], [1.57, 5.61, 13.68], [0.0, 4.68, 14.6], [-1.57, 3.76, 15.52], [0.0, 6.1, 16.02], [-1.57, 2.34, 16.94], [-3.13, 3.26, 17.87], [1.57, 5.61, 18.36], [0.0, 4.68, 19.28], [-1.58, 3.76, 20.18], [0.0, 6.11, 20.75], [-1.58, 2.4, 21.62], [-3.12, 3.32, 22.73], [1.6, 5.74, 23.05], [0.01, 4.67, 23.93], [0.64, 6.05, 25.52], [-0.77, 3.84, 45.19], [-1.56, 6.15, 44.12], [-1.49, 2.87, 43.94], [-0.13, 1.35, 44.05], [0.7, 6.06, 42.6], [-0.84, 3.78, 42.52], [-3.16, 3.85, 41.11], [0.01, 5.11, 41.16], [1.51, 3.78, 41.16], [-0.84, 3.78, 39.68], [0.72, 6.12, 39.75], [-1.56, 6.18, 38.28], [-1.5, 2.72, 38.28], [-0.08, 1.46, 38.28], [0.72, 6.12, 36.81], [-0.84, 3.78, 36.88], [-3.13, 3.84, 35.41], [0.07, 5.07, 35.41], [1.48, 3.8, 35.41], [-0.84, 3.78, 33.94], [0.72, 6.12, 34.02], [-1.56, 6.18, 32.54], [-1.5, 2.72, 32.54], [-0.08, 1.46, 32.55], [0.73, 6.12, 31.08], [-0.85, 3.77, 31.14], [-3.14, 3.85, 29.68], [0.02, 5.11, 29.68], [1.5, 3.76, 29.72], [-0.82, 3.78, 28.13], [0.77, 6.06, 28.3], [-1.6, 6.21, 26.85], [-1.62, 2.81, 26.74], [-0.03, 1.47, 26.73], [-1.26, 3.9, 25.25], [-3.91, 6.18, 45.19], [1.57, 3.81, 44.12], [-4.62, 5.21, 43.94], [-3.26, 3.69, 44.05], [-2.43, 8.4, 42.6], [-3.97, 6.12, 42.52], [-0.03, 1.5, 41.11], [-3.12, 7.45, 41.16], [-1.62, 6.12, 41.16], [-3.98, 6.12, 39.68], [-2.41, 8.47, 39.75], [1.57, 3.84, 38.28], [-4.63, 5.07, 38.28], [-3.22, 3.8, 38.28], [-2.41, 8.47, 36.81], [-3.98, 6.12, 36.88], [0.01, 1.5, 35.41], [-3.07, 7.41, 35.41], [-1.65, 6.14, 35.41], [-3.98, 6.12, 33.94], [-2.41, 8.47, 34.02], [1.57, 3.84, 32.54], [-4.63, 5.07, 32.54], [-3.22, 3.8, 32.55], [-2.4, 8.46, 31.08], [-3.96, 6.12, 31.15], [-0.03, 1.52, 29.68], [-3.13, 7.44, 29.7], [-1.61, 6.13, 29.67], [-3.97, 6.14, 28.24], [-2.45, 8.47, 28.28], [1.55, 3.82, 26.85], [-4.71, 5.12, 26.87], [-3.24, 3.65, 26.99], [-3.75, 5.77, 25.5]], "largest_force_eV_per_A": 0.054}, "notes_on_the_results": {"warnings": ["In the slab of BaTiO₃, the elements' potentials have shifted from the bulk's by amounts that differ by 0.31 eV, and their mean places its edges.", "BaTiO₃'s bare levels, and so the dipole, are those of its partly filled plane, and may be far from a real surface's. So may the line-up, where the crystals hardly bond.", "The joined cell has rearranged, moving an atom of F in ZnF₂ by 2.6 Å, and another search could end elsewhere.", "The crystals have begun to react or mix, and the values include that. These atoms have lost at least half of their shortest bonds to their own crystal, and are bonded to the other: 2 F of ZnF₂ (from Zn to Ti)."]}, "run_times": ["structure search with the learned potential PET-MAD and D3 (142 atoms): 506 s on 16 vCPUs (AMD EPYC).", "r²SCAN+rVV10 potentials and edges of a bulk crystal in our DFT code, 2 runs (5 to 6 atoms): 5 to 7 s each on 16 vCPUs (AMD EPYC, Intel Xeon).", "HSE06 band edges of a bulk crystal in our DFT code, 2 runs (5 to 6 atoms): 7 to 14 s each on 16 vCPUs (AMD EPYC, Intel Xeon).", "r²SCAN+rVV10 relaxation of a slab in our DFT code, 3 runs (70 to 142 atoms): 49 to 638 s each on 16 vCPUs (AMD EPYC).", "r²SCAN+rVV10 single point of a slab in our DFT code, 3 runs (70 to 142 atoms): 41 to 288 s each on 16 vCPUs (AMD EPYC, Intel Xeon)."]}